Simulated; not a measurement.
{"formula": "Ti3GeO", "space_group": "Cmcm", "property": "plasma frequency and Fermi velocity", "method": {"name": "r²SCAN", "program": "The DFT code and BoltzTraP2 26.3.1", "known_error": "In our tests on 28 metals, its plasma frequencies missed the measured ones by 13% in the median and were mostly too high, most of all in the magnets Fe and FeSn, at 1.7 and 2.6 times the measured."}, "notes": ["BoltzTraP2 interpolated the bands from 684 irreducible k-points. The sums over the Fermi surface are at 300 K, without spin–orbit coupling. The plasma frequency is Drude's, unscreened. All electrons are taken to have one mean free path λ, which isn't calculated. Correlations that make electrons heavier are left out."], "structure": {"cell": {"a": 3.224, "b": 10.338, "c": 7.989}, "sites": [["Ti", "4c", 0, 0.0493, 0.25], ["Ti", "8f", 0, 0.3651, 0.0506], ["Ge", "4c", 0, 0.7433, 0.25], ["O", "4a", 0, 0, 0]], "relaxed_in": "r²SCAN", "starting_structure": "a guess, made by putting other elements into another crystal's structure, and relaxing or resizing it with learned potentials"}, "values": {"plasma_frequency_eV": 2.88, "rms_fermi_velocity_1e5_m_per_s": 3.02, "resistivity_times_mean_free_path_1e-16_ohm_m2": 19.8, "lowest_plasma_frequency_eV": 2.19, "highest_plasma_frequency_eV": 3.26, "resistivity_times_mean_free_path_along_best_axis_1e-16_ohm_m2": 15.6, "resistivity_times_mean_free_path_along_worst_axis_1e-16_ohm_m2": 30.7}, "ground_state": {"method": "r²SCAN", "program": "dft", "energy_above_hull_meV_per_atom": 6, "magnetic_order": "none"}, "notes_on_the_results": {"notes": ["The plasma frequency is 3.26 eV along c, 3.08 along a and 2.19 along b, with a root mean square of 2.88.", "The resistivity times λ is 15.6 × 10⁻¹⁶ Ω m² along a, 18.3 along c and 30.7 along b, with a harmonic mean of 19.8."]}, "run_times": {"this_property": ["r²SCAN single point with band energies, 5 runs (10 atoms, 320 k-points): from 6 s (bands at 114 k-points) to 15 s (bands at 684 k-points) on 16 vCPUs (AMD EPYC), summing to 59 s.", "BoltzTraP2, band interpolation and Boltzmann transport, 3 runs (10 atoms, 9 bands): from 3 s (276 irreducible k-points) to 5 s (684 irreducible k-points) on 4 vCPUs (AMD EPYC), summing to 12 s.", "Together these used 17 vCPU-minutes."]}}